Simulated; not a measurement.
{"series": "Adsorption of SiH4 on H-ended Si, beyond DFT", "what_changes": "the face", "about": "These values are gathered from the members' own records, and the series may have further members that aren't given here. A pair of members is compared in the methods that have both. The methods disagree on it if two put it in opposite orders, each by more than any stated margin, and it's otherwise too close to tell if one is within that margin. Signs are counted likewise. A percentage is null where the mean size is within the margin. Agreement between methods doesn't show that they're right.", "quantities": [{"quantity": "adsorption energy, in eV", "methods_and_checks": ["Plane-wave PAW DFT, with one adsorbate in a periodic slab's cell. A learned potential proposed the poses, r²SCAN+rVV10 relaxed the best, and the other functionals took its lowest structure, which they relaxed again on metals and left as it was elsewhere, so another form may be lower in them. Each value is for the lowest structure found in which the adsorbate stays whole, counted from the clean slab and the free adsorbate, and is negative for binding. A member that reacted in every start, or in effect in its lowest structure, is missing. Reactions weren't searched for and no barrier was calculated, so a member with no remark on a lower product may be only metastable too. Members can also differ in their cell, as each one's coverage shows, and unlike surfaces in their slab's thickness and in how fully they're ended. The methods beyond DFT are single points on r²SCAN+rVV10's structures. The RPA takes the whole slab and PBEsol's orbitals, and rSE adds renormalised single excitations. A CCSD(T)-corrected value is RPA+rSE's on the slab, or failing that r²SCAN+rVV10's, plus CCSD(T)'s difference from it on a capped cluster."], "members": [{"member": "Si(100)-(2×1), with one H on each dimer atom", "note": "0.8 per nm²; no bond to the surface; in r²SCAN+rVV10 its class is unchecked against measurements; in CCSD(T) its class is unchecked against measurements", "CCSD(T)-corrected": -0.21, "RPA+rSE": -0.21, "RPA": -0.15, "r²SCAN+rVV10": -0.19, "rev-vdW-DF2": -0.2, "RPBE-D3": -0.18, "HSE06-D3": -0.3, "ωB97M-V": -0.27}, {"member": "Si(110), with one H on each top Si atom", "note": "0.8 per nm²; no bond to the surface; in r²SCAN+rVV10 its class is unchecked against measurements; in CCSD(T) its class is unchecked against measurements", "CCSD(T)-corrected": -0.15, "RPA+rSE": -0.15, "RPA": -0.11, "r²SCAN+rVV10": -0.15, "rev-vdW-DF2": -0.16, "RPBE-D3": -0.15, "HSE06-D3": -0.21, "ωB97M-V": -0.19}, {"member": "Si(111), with one H on each top Si atom", "note": "0.9 per nm²; no bond to the surface; in r²SCAN+rVV10 its class is unchecked against measurements; in CCSD(T) its class is unchecked against measurements", "CCSD(T)-corrected": -0.14, "RPA+rSE": -0.13, "RPA": -0.1, "r²SCAN+rVV10": -0.12, "rev-vdW-DF2": -0.14, "RPBE-D3": -0.14, "HSE06-D3": -0.21, "ωB97M-V": -0.17}], "agreement": {"margin": 0.05, "all methods": {"on_each_member's_sign": {"agree": 3, "disagree": 0}, "on_each_pair's_order": {"agree": 0, "disagree": 0, "too_close_to_tell": 3}}, "RPA+rSE against CCSD(T)-corrected": {"on_each_member's_sign": {"agree": 3, "disagree": 0}, "on_each_pair's_order": {"agree": 2, "disagree": 0, "too_close_to_tell": 1}, "mean_difference": 0.00333, "mean_absolute_difference_as_percent_of_the_mean_size": 2.0, "mean_absolute_difference_in_changes_between_members_as_percent_of_their_mean_size": null}, "RPA against CCSD(T)-corrected": {"on_each_member's_sign": {"agree": 3, "disagree": 0}, "on_each_pair's_order": {"agree": 0, "disagree": 0, "too_close_to_tell": 3}, "mean_difference": 0.0467, "mean_absolute_difference_as_percent_of_the_mean_size": 28.0, "mean_absolute_difference_in_changes_between_members_as_percent_of_their_mean_size": null}, "r²SCAN+rVV10 against CCSD(T)-corrected": {"on_each_member's_sign": {"agree": 3, "disagree": 0}, "on_each_pair's_order": {"agree": 1, "disagree": 0, "too_close_to_tell": 2}, "mean_difference": 0.0133, "mean_absolute_difference_as_percent_of_the_mean_size": 8.0, "mean_absolute_difference_in_changes_between_members_as_percent_of_their_mean_size": null}, "rev-vdW-DF2 against CCSD(T)-corrected": {"on_each_member's_sign": {"agree": 3, "disagree": 0}, "on_each_pair's_order": {"agree": 1, "disagree": 0, "too_close_to_tell": 2}, "mean_difference": 0.0, "mean_absolute_difference_as_percent_of_the_mean_size": 4.0, "mean_absolute_difference_in_changes_between_members_as_percent_of_their_mean_size": null}, "RPBE-D3 against CCSD(T)-corrected": {"on_each_member's_sign": {"agree": 3, "disagree": 0}, "on_each_pair's_order": {"agree": 0, "disagree": 0, "too_close_to_tell": 3}, "mean_difference": 0.01, "mean_absolute_difference_as_percent_of_the_mean_size": 6.0, "mean_absolute_difference_in_changes_between_members_as_percent_of_their_mean_size": null}, "HSE06-D3 against CCSD(T)-corrected": {"on_each_member's_sign": {"agree": 3, "disagree": 0}, "on_each_pair's_order": {"agree": 2, "disagree": 0, "too_close_to_tell": 1}, "mean_difference": -0.0733, "mean_absolute_difference_as_percent_of_the_mean_size": 44.0, "mean_absolute_difference_in_changes_between_members_as_percent_of_their_mean_size": null}, "ωB97M-V against CCSD(T)-corrected": {"on_each_member's_sign": {"agree": 3, "disagree": 0}, "on_each_pair's_order": {"agree": 2, "disagree": 0, "too_close_to_tell": 1}, "mean_difference": -0.0433, "mean_absolute_difference_as_percent_of_the_mean_size": 26.0, "mean_absolute_difference_in_changes_between_members_as_percent_of_their_mean_size": null}}}]}